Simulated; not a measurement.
{"formula": "Fr2ScBr5", "space_group": "P4/mmm", "property": "effective masses", "method": {"name": "r²SCAN+rVV10 without spin–orbit coupling or phonons, as the bare bands' conductivity masses, averaged over each edge's carriers at 300 K", "program": "The DFT code and BoltzTraP2 26.3.1", "known_error": "We have no test on bands as narrow as its electrons', whose masses depend strongly on the functional, and whose real carriers often hop as small polarons, while in our tests the holes' masses of nine semiconductors were 13% off HSE06's."}, "notes": ["A carrier's mass is the harmonic mean over directions.", "The distance to the next band is the least at one k-point, among the states within 0.1 eV of the edge.", "Spin–orbit coupling on its heavy atoms can change the masses markedly.", "Values are capped at 50 mₑ. A heavier mass is only rough, and the interpolation's noise can make it far too light.", "The remaining notes are on the crystal's structure and ground state.", "Nearly all the compounds of Fr from which the hull is built are copies of like elements' compounds, so a missing competing phase is likelier than usual.", "The gap of a halide in r²SCAN+rVV10 is typically 25 to 35% too narrow, by our tests."], "structure": {"cell": {"a": 7.763, "c": 5.34}, "sites": [["Fr", "2e", 0, 0.5, 0.5], ["Sc", "1a", 0, 0, 0], ["Br", "1b", 0, 0, 0.5], ["Br", "4j", 0.2394, 0.2394, 0]], "relaxed_in": "r²SCAN+rVV10", "starting_structure": "a guess, made by putting other elements into another crystal's structure, with its cell estimated from like compounds, by learned potentials and a fit to DFT's volumes"}, "values": {"electron_mass_mₑ": 3.3, "electron_masses_by_direction_mₑ": {"in the ab plane": 15, "along c": 1.3}, "electron_density_of_states_mass_mₑ": 6.9, "effective_density_of_conduction_states_at_300_K_per_cm3": 4.5e+20, "conduction_bottom_at": "X", "distance_to_the_next_conduction_band_eV": 0.0, "hole_mass_mₑ": 1.7, "hole_masses_by_direction_mₑ": {"in the ab plane": 1.1, "along c": "over 50"}, "hole_density_of_states_mass_mₑ": 3.2, "effective_density_of_valence_states_at_300_K_per_cm3": 1.4e+20, "valence_top_at": "Z", "distance_to_the_next_valence_band_eV": 0.16}, "ground_state": {"method": "r²SCAN+rVV10", "program": "dft", "energy_above_hull_meV_per_atom": 36, "magnetic_order": "none"}, "notes_on_the_results": {"notes": ["Holes, whose edge lies at Z: 1.11 mₑ in the ab plane and 190 along c, with a harmonic mean of 1.66. Their density-of-states mass, with all bands and valleys, is 3.20 mₑ. At the edge's own wavevector, the next band lies 0.43 eV lower. Among the states within 0.1 eV of the edge, that vertical distance falls to about 0.16 eV."]}, "run_times": {"this_property": ["r²SCAN+rVV10 single point with band energies (8 atoms, 45 k-points, bands at 27 k-points): 29 s on 4 vCPUs (Intel Xeon).", "r²SCAN+rVV10 single point with band energies, 4 runs (8 atoms, 45 k-points): from 15 s (bands at 140 k-points) to 37 s (bands at 320 k-points) on 16 vCPUs (Intel Xeon), summing to 94 s.", "BoltzTraP2, band interpolation and Boltzmann transport (8 atoms, 9 bands, 377 irreducible k-points): 6 s on 4 vCPUs (AMD EPYC).", "Together these used 27 vCPU-minutes."]}}